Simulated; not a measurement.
{"formula": "Ba5Ga4Te4S7", "space_group": "Imm2", "property": "orbital make-up of the electronic states", "method": {"name": "r²SCAN+rVV10, with Löwdin's projections of the states", "program": "our DFT code", "known_error": "In our tests on 61 crystals, our DFT code and VASP agreed within 0.05 eV on a centre and 1 point on a share nine times in ten, but another choice of orbitals often changes a share by 10 to 60% of itself, and typically moves a centre by 0.1 eV, or by 0.3 for an early metal's d and 0.7 for a metal's p."}, "notes": ["Our DFT code projects the states on free atoms' orbitals, made orthogonal by Löwdin's method, and our own script averages over energy, so counts and shares are approximate.", "A shell's centre is the mean energy of the middle 80% of its filled states, over all its element's atoms, and its marks are the means around their 10% and 90% points. Its count includes its share of the bonds, so a formally empty shell has one too.", "Energies are from the valence-band top, and states are counted down to −17 eV. A shell may have gaps between its marks, so its centre is a mean and needn't be a level. Weight in a distant band can pull a mark far out, and the centre too.", "The shares of the highest filled and the lowest empty state are means over any states that are degenerate with them. Those within 0.3 eV can differ, since a flatter band nearby can outweigh that state.", "The rest of the states lies in shells that aren't named, such as most elements' outer s, or in no orbital, as between the atoms. Most metals' empty p shells aren't projected on, so their neighbours' counts and shares take in part of that weight.", "The empty d shell of Ba is projected on for the shares, and not for the counts.", "The d shell of Ba is wide enough to take in part of the neighbours' states, so its weight in the filled states can be too high.", "These states are calculated without spin–orbit coupling, which would split Ba 5p and Te 5p.", "The remaining notes are on the crystal's structure and ground state.", "The gap in r²SCAN+rVV10 is typically 20 to 30% too narrow, by our tests."], "structure": {"cell": {"a": 4.27, "b": 39.078, "c": 7.059}, "sites": [["Ba", "2a", 0, 0, 0], ["Ba", "4d", 0, 0.1123, 0.1561], ["Ba", "4d", 0, 0.1909, 0.6499], ["Ga", "4d", 0, 0.3083, 0.6451], ["Ga", "4d", 0, 0.4483, 0.012], ["Te", "4d", 0, 0.0841, 0.6527], ["Te", "4d", 0, 0.2329, 0.1396], ["S", "2b", 0, 0.5, 0.1639], ["S", "4d", 0, 0.3432, 0.8953], ["S", "4d", 0, 0.3448, 0.4012], ["S", "4d", 0, 0.4485, 0.6913]], "relaxed_in": "r²SCAN+rVV10", "starting_structure": "a guess, made by putting other elements into another crystal's structure, and relaxing or resizing it with learned potentials"}, "values": {"filled_shells": {"Ba 5p": {"electrons_per_atom": 6.0, "centre_eV": -12.56, "lower_mark_eV": -13.3, "upper_mark_eV": -11.5}, "Ga 4s": {"electrons_per_atom": 1.0, "centre_eV": -7.28, "lower_mark_eV": -12.8, "upper_mark_eV": -4.7}, "Ga 4p": {"electrons_per_atom": 1.9, "centre_eV": null, "lower_mark_eV": null, "upper_mark_eV": -2.0}, "Te 5s": {"electrons_per_atom": 1.7, "centre_eV": -10.46, "lower_mark_eV": -11.3, "upper_mark_eV": -7.3}, "Te 5p": {"electrons_per_atom": 4.6, "centre_eV": -1.79, "lower_mark_eV": -4.4, "upper_mark_eV": -0.6}, "S 3p": {"electrons_per_atom": 5.1, "centre_eV": -2.18, "lower_mark_eV": -4.5, "upper_mark_eV": -1.1}}, "shares_within_0.3_eV_of_the_valence_band_top_percent": {"Te 5p": 73, "S 3p": 22, "Ba 5d": 2, "Ga 4p": 1, "the rest": 2}, "shares_within_0.3_eV_of_the_conduction_band_bottom_percent": {"Ga 4s": 30, "Ba 5d": 18, "Te 5p": 16, "Ga 4p": 16, "Te 5s": 8, "S 3p": 4, "the rest": 7}, "shares_of_the_highest_filled_state_percent": {"Te 5p": 73, "S 3p": 23, "Ba 5d": 1, "Ga 4p": 1, "the rest": 2}, "shares_of_the_lowest_empty_state_percent": {"Ga 4s": 34, "Ba 5d": 18, "Te 5p": 14, "Ga 4p": 13, "Te 5s": 11, "S 3p": 3, "the rest": 7}}, "ground_state": {"method": "r²SCAN+rVV10", "program": "our DFT code", "energy_above_hull_meV_per_atom": 0, "magnetic_order": "none"}, "notes_on_the_results": {"notes": ["Part of Ga 4p lies far down, among the s bands, which pull its lower mark down to −12.4 eV, and can pull its centre too, which comes out at −5.42 eV, so neither is given as a value.", "The highest energy at which Ba 5p holds most of the states is −12.15 eV, with no empty range between that and the next filled states."]}, "run_times": {"this_property": ["Our DFT code, r²SCAN+rVV10 single point with density of states, 2 runs (20 atoms, 6×6×6 k-mesh, 13×13×13 k-mesh for the density of states): 6.5 to 6.6 min each on 16 vCPUs (AMD EPYC).", "Of these, the runs added for the analysis of the shells (methods run: r²SCAN+rVV10) used 1.8 vCPU-hours.", "Of these, the runs added for the analysis of the band edges (methods run: r²SCAN+rVV10) used 1.7 vCPU-hours.", "A calculation may also rest on runs that weren't added for it."]}}